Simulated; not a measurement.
{"material": "I4mm BaSrTi₂O₆(100) [perovskite (110)] on Pna2₁ CdP₂(100)", "family": "junctions of semiconductors and insulators", "design": {"substrate": "CdP2", "film": "BaSrTi2O6", "fit": 1}, "method": "One abrupt interface between two stoichiometric slabs in vacuum, at 0 K, with the film strained to the substrate. Indices are on the axes of each space group's standard setting. Each crystal was relaxed beforehand in r²SCAN+rVV10 in VASP. The learned potential PET-MAD ranked its faces and endings, and with D3 chose the arrangement, and but for magnetic metals and some other magnets set the film's thinning and inner displacements and each slab's far face, which DFT holds as they are. r²SCAN+rVV10 in our DFT code (PAW, 480 eV, dipole correction) relaxed up to 6 Å on each side of the interface, and the same atoms of each slab alone, for up to three pairs of endings. The values are those of the pair with the highest work of separation less the cost of its two cuts, which is the potential's less what the bare slabs gain in DFT. Band edges are those of the unstrained bulk crystals in HSE06, plus any spin–orbit shift from r²SCAN in VASP, lined up by the atoms' potentials in each slab's middle, and followed to the interface along any field there.", "check_against_measurements": {"summary": "The valence offsets were compared with published measurements on 103 pairs, whatever face was measured, and the conduction offsets on 40, many of them derived from measured gaps. They were 0.91 and 0.93 eV off (root mean square). Half of the valence offsets were within 0.38 eV, but 19 missed by over 1 eV, and the worst by 3.9 eV. Sorted afterwards, those with a face that is said to be made neutral by a partly filled plane, or with a warning of a field, did no better than predicting no change, and those with a gap of over 6 eV were about 1.2 eV off. The work and the dipole are unchecked. About a fifth of the library was added after this comparison: most of its magnets, ordered alloys and semimetals, every crystal of over 24 atoms, and those with Pr, Nd or a noble gas.", "properties": {"valence offset": {"bar": "missed, with a mean error in a change of 0.92 eV, against a bar of 0.35 and 1.76 for predicting no change", "least_change_taken_as_resolved": "0.95 eV"}, "conduction offset": {"bar": "missed, with a mean error in a change of 0.70 eV, against a bar of 0.35 and 1.42 for predicting no change", "least_change_taken_as_resolved": "0.95 eV"}}}, "known_limit": "Our DFT code often warns that a k-mesh, which is shifted off Γ, lacks the crystal's symmetry. For 107 bulk crystals with that warning, the HSE06 gaps were within 0.1 eV of VASP's. Its effect on the slabs is untested.", "warnings": ["BaSrTi₂O₆ is a small ordered cell, which stands for a crystal whose mixed atoms are usually disordered. Its gap and band edges may differ from a random one's by a few tenths of an eV.", "Nothing tests how far the two crystals would react in time, or whether this interface could be grown. Other faces, endings or oxygen contents can give very different values."], "caution": "Some of these results are doubtful; see the notes after them.", "substrate": {"formula": "CdP2", "space_group": "Pna2_1", "lattice_lengths_A": [9.919, 5.402, 5.17], "face": "(100)", "cells_in_the_ending": 1, "outer_planes_before_relaxing": "Cd, P at 0.3 Å, P₂ at 1.5 Å, P at 2.7 Å", "on_the_relaxed_bare_face": "each element's outermost atom lies at a depth of 0.0 Å for P and 0.3 Å for Cd", "hse06_gap_eV": 2.12, "r2scan_rvv10_gap_without_spin_orbit_coupling_eV": 1.6, "spin_orbit_coupling_included": true, "bare_ionisation_energy_eV": 5.06, "bare_electron_affinity_eV": 2.94}, "film": {"formula": "BaSrTi2O6", "space_group": "I4mm", "lattice_lengths_A": [5.577, 5.577, 7.928], "face": "(100)", "cells_in_the_ending": 1, "outer_planes_before_relaxing": "O₂, BaSrTi₂O₂ at 1.4 Å, O₄ at 2.8 Å (the cut goes through a plane of O₄, and leaves it partly filled, with O₂)", "on_the_relaxed_bare_face": "each element's outermost atom lies at a depth of 0.0 Å for O, 0.9 Å for Ba, 1.2 Å for Ti and 1.2 Å for Sr", "note": "The lattice lengths are the unstrained crystal's, and the bare levels the strained film's.", "hse06_gap_eV": 3.31, "r2scan_rvv10_gap_without_spin_orbit_coupling_eV": 2.23, "spin_orbit_coupling_included": true, "bare_ionisation_energy_eV": 6.94, "bare_electron_affinity_eV": 3.64}, "fit": "2 cells of BaSrTi₂O₆(100) on 3 of CdP₂(100), with [010] along [010], in 83.8 Å² and 212 atoms; the film is strained by −2.2% and −3.1% in the plane and +1.9% along its normal", "values": {"valence_offset_eV": -1.63, "conduction_offset_eV": -0.44, "work_of_separation_J_per_m2": 0.62, "shortest_distance_across_A": 1.59, "interface_dipole_eV": 0.26, "alignment": "staggered (type II), with the lower conduction edge in BaSrTi₂O₆ and the higher valence edge in CdP₂"}, "standard_errors": {}, "definitions": {"valence_offset_eV": "The film's valence edge less the substrate's.", "conduction_offset_eV": "The film's conduction edge less the substrate's.", "work_of_separation_J_per_m2": "The energy to part the interface into two relaxed slabs, with the film still strained.", "shortest_distance_across_A": "The shortest distance between an atom of the substrate and one of the film.", "interface_dipole_eV": "How far joining raises the film's levels against the substrate's, from where a common vacuum level puts them."}, "search": ["the learned potential PET-MAD, with D3's dispersion, relaxed 32 placings, and has a work of separation of 0.79 J/m² for this one", "CdP₂ ends, before relaxing and in one cell of its face, in Cd, P at 0.3 Å, P₂ at 1.5 Å, P at 2.7 Å", "BaSrTi₂O₆ ends, before relaxing and in one cell of its face, in O₂, BaSrTi₂O₂ at 1.4 Å, O₄ at 2.8 Å (the cut goes through a plane of O₄, and leaves it partly filled, with O₂)", "BaSrTi₂O₆'s indices are on its ordered cell's axes, and its (100) is the (110) face of its parent perovskite"], "other_endings": [], "bonding": "shortest distance across 1.59 Å (O–P, the film's atom first); contacts within 1.17 times their covalent radii and 0.7 Å of both atoms' shortest: O–P 1.2 per nm² at 1.59 Å, O–Cd 3.6 per nm² at 2.18–2.37 Å, Ba–P 1.2 per nm² at 3.21 Å, Sr–P 1.2 per nm² at 3.29 Å", "structure": {"cell_A": [[0.0, 5.402, 0.0], [-15.51, 0.0, 0.0], [0.0, 0.0, 51.84]], "symbols": "Cd P P P P Cd Cd P P P P Cd Cd P P P P Cd Cd P P P P Cd Cd P P P P Cd Cd P P P P Cd Cd P P P P Cd Cd P P P P Cd Cd P P P P Cd Cd P P P P Cd Cd P P P P Cd Cd P P P P Cd O O Ba Sr Ti Ti O O O O O O Ba Sr Ti Ti O O O O O O Ba Sr Ti Ti O O O O O O Ba Sr Ti Ti O O O O O O Ba Sr Ti Ti O O O O O O Ba Sr Ti Ti O O O O O O Ba Sr Ti Ti O O O O O O Ba Sr Ti Ti O O O O O O Ba Sr Ti Ti O O O O O O Ba Sr Ti Ti O O O O O O Ba Sr Ti Ti O O O O O O Ba Sr Ti Ti O O O O O O Ba Sr Ti Ti O O O O O O Ba Sr Ti Ti O O O O", "substrate_atoms": 72, "positions_from_the_learned_potential_A": [[-7.55, 0.64, 6.88], [-5.82, 2.5, 6.59], [-6.93, 3.84, 7.88], [-9.63, 1.5, 8.04], [-8.55, 3.02, 9.14], [-10.33, 4.85, 9.48], [-7.75, 2.16, 11.38], [-5.96, 0.32, 11.71], [-6.98, 4.18, 12.84], [-9.57, 1.23, 12.96], [-8.55, 5.08, 14.08], [-10.34, 3.24, 14.42], [-7.75, 0.54, 16.34], [-5.96, 2.38, 16.67], [-6.98, 3.93, 17.79], [-9.57, 1.48, 17.92], [-8.55, 3.02, 19.04], [-10.34, 4.86, 19.38], [-7.77, 2.19, 21.33], [-6.06, 0.29, 21.61], [-7.02, 4.19, 22.86], [-9.51, 1.17, 22.96], [-8.71, 4.88, 24.11], [-10.66, 3.09, 24.15], [-2.38, 0.64, 6.88], [-0.65, 2.5, 6.59], [-1.76, 3.84, 7.88], [-4.46, 1.5, 8.04], [-3.38, 3.02, 9.14], [-5.16, 4.85, 9.48], [-2.58, 2.16, 11.38], [-0.79, 0.32, 11.71], [-1.81, 4.18, 12.84], [-4.4, 1.23, 12.96], [-3.38, 5.08, 14.08], [-5.17, 3.24, 14.42], [-2.58, 0.54, 16.34], [-0.79, 2.38, 16.67], [-1.81, 3.93, 17.79], [-4.4, 1.48, 17.92], [-3.38, 3.02, 19.04], [-5.17, 4.86, 19.38], [-2.55, 2.17, 21.25], [-0.76, 0.38, 21.63], [-1.89, 4.24, 22.67], [-4.41, 1.19, 22.75], [-3.3, 5.26, 24.04], [-4.93, 3.29, 24.02], [-12.72, 0.64, 6.88], [-10.99, 2.5, 6.59], [-12.1, 3.84, 7.88], [-14.8, 1.5, 8.04], [-13.72, 3.02, 9.14], [-15.5, 4.85, 9.48], [-12.92, 2.16, 11.38], [-11.13, 0.32, 11.71], [-12.15, 4.18, 12.84], [-14.74, 1.23, 12.96], [-13.72, 5.08, 14.08], [-15.51, 3.24, 14.42], [-12.92, 0.54, 16.34], [-11.13, 2.38, 16.67], [-12.15, 3.93, 17.79], [-14.74, 1.48, 17.92], [-13.72, 3.02, 19.04], [-15.51, 4.86, 19.38], [-12.93, 2.09, 21.23], [-11.03, 0.36, 21.59], [-12.2, 4.21, 22.51], [-14.67, 1.24, 22.93], [-13.48, 5.14, 23.97], [-15.41, 3.51, 24.02], [-0.53, 2.25, 45.24], [-4.12, 5.3, 45.25], [-6.2, 1.08, 44.38], [-2.33, 1.08, 44.02], [-4.25, 4.01, 44.05], [-0.4, 3.53, 44.05], [-6.2, 3.78, 44.26], [-2.32, 3.79, 44.03], [-4.36, 5.03, 42.56], [-4.29, 2.3, 42.82], [-0.29, 2.53, 42.56], [-0.35, 5.26, 42.81], [-2.33, 3.78, 41.25], [-6.21, 3.78, 41.23], [-0.36, 1.01, 41.3], [-4.29, 1.12, 41.3], [-2.32, 1.08, 41.32], [-6.2, 1.1, 41.24], [-0.38, 2.44, 39.85], [-0.37, 5.14, 39.87], [-4.26, 5.14, 39.87], [-4.25, 2.44, 39.85], [-6.21, 1.07, 38.45], [-2.34, 1.06, 38.45], [-4.28, 3.74, 38.45], [-0.4, 3.74, 38.45], [-6.2, 3.8, 38.44], [-2.32, 3.82, 38.44], [-4.26, 5.14, 37.01], [-4.25, 2.44, 37.03], [-0.38, 2.44, 37.03], [-0.38, 5.14, 37.01], [-2.33, 3.77, 35.61], [-6.21, 3.76, 35.61], [-0.4, 1.04, 35.61], [-4.28, 1.04, 35.61], [-2.32, 1.1, 35.6], [-6.2, 1.12, 35.6], [-0.38, 2.44, 34.17], [-0.37, 5.14, 34.19], [-4.26, 5.14, 34.19], [-4.25, 2.44, 34.17], [-6.21, 1.07, 32.76], [-2.34, 1.06, 32.77], [-4.28, 3.74, 32.77], [-0.4, 3.74, 32.77], [-6.2, 3.8, 32.76], [-2.32, 3.82, 32.76], [-4.3, 5.1, 31.23], [-4.26, 2.39, 31.35], [-0.37, 2.47, 31.25], [-0.4, 5.19, 31.34], [-2.34, 3.77, 29.97], [-6.2, 3.78, 30.04], [-0.39, 1.09, 29.92], [-4.28, 1.04, 29.9], [-2.35, 1.08, 29.82], [-6.23, 1.08, 29.89], [-0.41, 2.18, 28.26], [-0.29, 4.97, 28.68], [-4.3, 5.31, 28.27], [-4.46, 2.59, 28.64], [-6.2, 1.08, 26.84], [-2.33, 1.02, 26.95], [-4.23, 3.63, 27.2], [-0.39, 3.88, 27.27], [-6.28, 3.83, 26.76], [-2.35, 3.72, 27.22], [-4.2, 2.33, 25.93], [-0.48, 5.01, 25.9], [-8.29, 2.25, 45.24], [-11.87, 5.3, 45.25], [-13.95, 1.08, 44.38], [-10.08, 1.08, 44.02], [-12.01, 4.01, 44.05], [-8.15, 3.53, 44.05], [-13.96, 3.78, 44.26], [-10.07, 3.79, 44.03], [-12.11, 5.03, 42.56], [-12.04, 2.3, 42.82], [-8.05, 2.53, 42.56], [-8.1, 5.26, 42.81], [-10.08, 3.78, 41.25], [-13.96, 3.78, 41.23], [-8.12, 1.01, 41.3], [-12.05, 1.12, 41.3], [-10.07, 1.08, 41.32], [-13.95, 1.1, 41.24], [-8.14, 2.44, 39.85], [-8.13, 5.14, 39.87], [-12.02, 5.14, 39.87], [-12.01, 2.44, 39.85], [-13.96, 1.07, 38.45], [-10.09, 1.06, 38.45], [-12.03, 3.74, 38.45], [-8.16, 3.74, 38.45], [-13.95, 3.8, 38.44], [-10.07, 3.82, 38.44], [-12.02, 5.14, 37.01], [-12.01, 2.44, 37.03], [-8.14, 2.44, 37.03], [-8.13, 5.14, 37.01], [-10.09, 3.77, 35.61], [-13.97, 3.76, 35.61], [-8.15, 1.04, 35.61], [-12.03, 1.04, 35.61], [-10.07, 1.1, 35.6], [-13.95, 1.12, 35.6], [-8.14, 2.44, 34.17], [-8.13, 5.14, 34.19], [-12.02, 5.14, 34.19], [-12.01, 2.44, 34.17], [-13.96, 1.07, 32.76], [-10.09, 1.06, 32.77], [-12.03, 3.74, 32.77], [-8.16, 3.74, 32.77], [-13.95, 3.8, 32.76], [-10.07, 3.82, 32.76], [-12.02, 5.09, 31.25], [-11.98, 2.39, 31.34], [-8.13, 2.47, 31.27], [-8.14, 5.16, 31.3], [-10.08, 3.78, 29.95], [-13.94, 3.76, 30.0], [-8.12, 1.08, 29.98], [-12.05, 1.03, 29.93], [-10.05, 1.08, 29.84], [-13.94, 1.1, 29.87], [-8.12, 2.4, 28.28], [-8.07, 5.13, 28.48], [-11.98, 5.25, 28.31], [-11.98, 2.51, 28.59], [-13.94, 1.03, 26.82], [-10.09, 1.08, 27.19], [-12.04, 3.61, 27.19], [-8.13, 3.89, 27.21], [-13.93, 3.7, 27.11], [-10.01, 3.87, 26.97], [-11.82, 2.35, 25.87], [-8.3, 0.05, 25.55]], "relaxed_positions_A": [[-7.55, 0.64, 6.88], [-5.82, 2.5, 6.59], [-6.93, 3.84, 7.88], [-9.63, 1.5, 8.04], [-8.55, 3.02, 9.14], [-10.33, 4.85, 9.48], [-7.75, 2.16, 11.38], [-5.96, 0.32, 11.71], [-6.98, 4.18, 12.84], [-9.57, 1.23, 12.96], [-8.55, 5.08, 14.08], [-10.34, 3.24, 14.42], [-7.75, 0.54, 16.34], [-5.96, 2.38, 16.67], [-6.98, 3.93, 17.79], [-9.57, 1.48, 17.92], [-8.55, 3.02, 19.04], [-10.34, 4.86, 19.38], [-7.77, 2.2, 21.34], [-6.04, 0.31, 21.63], [-7.02, 4.2, 22.88], [-9.54, 1.21, 22.95], [-8.72, 4.92, 24.11], [-10.65, 3.1, 24.26], [-2.38, 0.64, 6.88], [-0.65, 2.5, 6.59], [-1.76, 3.84, 7.88], [-4.46, 1.5, 8.04], [-3.38, 3.02, 9.14], [-5.16, 4.85, 9.48], [-2.58, 2.16, 11.38], [-0.79, 0.32, 11.71], [-1.81, 4.18, 12.84], [-4.4, 1.23, 12.96], [-3.38, 5.08, 14.08], [-5.17, 3.24, 14.42], [-2.58, 0.54, 16.34], [-0.79, 2.38, 16.67], [-1.81, 3.93, 17.79], [-4.4, 1.48, 17.92], [-3.38, 3.02, 19.04], [-5.17, 4.86, 19.38], [-2.56, 2.18, 21.27], [-0.76, 0.39, 21.63], [-1.89, 4.26, 22.68], [-4.41, 1.22, 22.78], [-3.28, 5.29, 24.06], [-4.94, 3.32, 24.13], [-12.72, 0.64, 6.88], [-10.99, 2.5, 6.59], [-12.1, 3.84, 7.88], [-14.8, 1.5, 8.04], [-13.72, 3.02, 9.14], [-15.5, 4.85, 9.48], [-12.92, 2.16, 11.38], [-11.13, 0.32, 11.71], [-12.15, 4.18, 12.84], [-14.74, 1.23, 12.96], [-13.72, 5.08, 14.08], [-15.51, 3.24, 14.42], [-12.92, 0.54, 16.34], [-11.13, 2.38, 16.67], [-12.15, 3.93, 17.79], [-14.74, 1.48, 17.92], [-13.72, 3.02, 19.04], [-15.51, 4.86, 19.38], [-12.93, 2.13, 21.27], [-11.04, 0.37, 21.6], [-12.18, 4.23, 22.57], [-14.69, 1.28, 22.94], [-13.5, 5.18, 23.99], [-15.43, 3.54, 24.09], [-0.54, 2.22, 45.3], [-4.12, 5.28, 45.31], [-6.2, 1.06, 44.43], [-2.33, 1.06, 44.08], [-4.26, 3.99, 44.11], [-0.4, 3.51, 44.11], [-6.21, 3.76, 44.32], [-2.32, 3.77, 44.09], [-4.36, 5.01, 42.62], [-4.29, 2.28, 42.88], [-0.3, 2.51, 42.62], [-0.35, 5.24, 42.87], [-2.33, 3.76, 41.3], [-6.21, 3.76, 41.29], [-0.37, 0.99, 41.36], [-4.3, 1.09, 41.35], [-2.32, 1.06, 41.38], [-6.2, 1.08, 41.3], [-0.39, 2.42, 39.91], [-0.38, 5.12, 39.93], [-4.27, 5.12, 39.93], [-4.26, 2.42, 39.9], [-6.21, 1.04, 38.5], [-2.34, 1.04, 38.51], [-4.28, 3.72, 38.51], [-0.41, 3.72, 38.51], [-6.2, 3.78, 38.49], [-2.32, 3.8, 38.5], [-4.27, 5.12, 37.07], [-4.26, 2.42, 37.09], [-0.39, 2.42, 37.09], [-0.38, 5.12, 37.06], [-2.33, 3.75, 35.66], [-6.22, 3.74, 35.67], [-0.4, 1.02, 35.67], [-4.28, 1.02, 35.67], [-2.32, 1.07, 35.65], [-6.2, 1.1, 35.66], [-0.39, 2.42, 34.23], [-0.38, 5.12, 34.25], [-4.27, 5.12, 34.25], [-4.26, 2.42, 34.22], [-6.21, 1.04, 32.82], [-2.34, 1.04, 32.83], [-4.28, 3.72, 32.83], [-0.41, 3.72, 32.83], [-6.2, 3.78, 32.81], [-2.32, 3.8, 32.82], [-4.3, 5.07, 31.29], [-4.26, 2.36, 31.4], [-0.38, 2.46, 31.3], [-0.41, 5.17, 31.4], [-2.35, 3.75, 30.02], [-6.21, 3.76, 30.1], [-0.39, 1.06, 29.98], [-4.28, 1.02, 29.97], [-2.36, 1.05, 29.85], [-6.23, 1.05, 29.92], [-0.42, 2.15, 28.27], [-0.29, 4.93, 28.72], [-4.32, 5.29, 28.28], [-4.47, 2.58, 28.69], [-6.2, 1.08, 26.91], [-2.33, 0.98, 27.02], [-4.24, 3.61, 27.25], [-0.4, 3.84, 27.32], [-6.29, 3.81, 26.75], [-2.36, 3.71, 27.27], [-4.2, 2.31, 25.97], [-0.48, 4.94, 25.91], [-8.29, 2.22, 45.3], [-11.88, 5.28, 45.31], [-13.96, 1.06, 44.43], [-10.09, 1.06, 44.08], [-12.01, 3.99, 44.11], [-8.15, 3.51, 44.11], [-13.96, 3.76, 44.32], [-10.08, 3.77, 44.09], [-12.12, 5.01, 42.62], [-12.05, 2.28, 42.88], [-8.05, 2.51, 42.62], [-8.11, 5.24, 42.87], [-10.09, 3.76, 41.3], [-13.97, 3.76, 41.29], [-8.12, 0.99, 41.36], [-12.05, 1.09, 41.35], [-10.08, 1.06, 41.38], [-13.96, 1.08, 41.3], [-8.14, 2.42, 39.91], [-8.13, 5.12, 39.93], [-12.02, 5.12, 39.93], [-12.01, 2.42, 39.9], [-13.97, 1.04, 38.5], [-10.1, 1.04, 38.51], [-12.04, 3.72, 38.51], [-8.16, 3.72, 38.51], [-13.96, 3.78, 38.49], [-10.08, 3.8, 38.5], [-12.02, 5.12, 37.07], [-12.01, 2.42, 37.09], [-8.14, 2.42, 37.09], [-8.14, 5.12, 37.06], [-10.09, 3.75, 35.66], [-13.97, 3.74, 35.67], [-8.16, 1.02, 35.67], [-12.04, 1.02, 35.67], [-10.08, 1.07, 35.65], [-13.96, 1.1, 35.66], [-8.14, 2.42, 34.23], [-8.13, 5.12, 34.25], [-12.02, 5.12, 34.25], [-12.01, 2.42, 34.22], [-13.97, 1.04, 32.82], [-10.1, 1.04, 32.83], [-12.04, 3.72, 32.83], [-8.16, 3.72, 32.83], [-13.96, 3.78, 32.81], [-10.08, 3.8, 32.82], [-12.03, 5.07, 31.3], [-11.99, 2.37, 31.39], [-8.14, 2.44, 31.33], [-8.15, 5.14, 31.36], [-10.08, 3.76, 30.01], [-13.94, 3.74, 30.06], [-8.12, 1.05, 30.04], [-12.04, 1.02, 30.0], [-10.06, 1.06, 29.87], [-13.94, 1.09, 29.9], [-8.14, 2.4, 28.32], [-8.09, 5.11, 28.5], [-11.98, 5.21, 28.33], [-11.97, 2.48, 28.62], [-13.95, 0.99, 26.92], [-10.1, 1.06, 27.25], [-12.05, 3.58, 27.23], [-8.14, 3.87, 27.23], [-13.93, 3.66, 27.13], [-10.01, 3.86, 26.92], [-11.82, 2.3, 25.91], [-8.3, 0.09, 25.53]], "largest_force_eV_per_A": 0.06}, "notes_on_the_results": {"warnings": ["Alone, the slab of BaSrTi₂O₆ carries a field, by which its bare levels were moved 0.44 eV.", "In the slab of BaSrTi₂O₆, the elements' potentials have shifted from the bulk's by amounts that differ by 0.30 eV, and their mean places its edges.", "BaSrTi₂O₆'s bare levels, and so the dipole, are those of its partly filled plane, and may be far from a real surface's. So may the line-up, where the crystals hardly bond.", "The joined cell has next to no gap in r²SCAN, so the offsets depend on how the states there are filled."]}, "run_times": ["structure search with the learned potential PET-MAD and D3 (212 atoms): 774 s on 16 vCPUs (AMD EPYC).", "r²SCAN+rVV10 potentials and edges of a bulk crystal in our DFT code, 2 runs (10 to 12 atoms): 7 to 10 s each on 16 vCPUs (AMD EPYC).", "HSE06 band edges of a bulk crystal in our DFT code, 2 runs (10 to 12 atoms): 11 to 13 s each on 16 vCPUs (AMD EPYC).", "r²SCAN+rVV10 relaxation of a slab in our DFT code, 3 runs (72 to 212 atoms): 72 to 2,178 s each on 16 vCPUs (AMD EPYC).", "r²SCAN+rVV10 single point of a slab in our DFT code, 3 runs (72 to 212 atoms): 32 to 365 s each on 16 vCPUs (AMD EPYC, Intel Xeon)."]}